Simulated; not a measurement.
{"series": "Thermal ALD from [Cu(iPr-amd)]2 and Al(CH3CH(CH2)CH3)3", "what_changes": "the film or its face", "about": "These values are gathered from the members' own records, and the series may have further members that aren't given here. A pair of members is compared in the methods that have both. The methods disagree on it if two put it in opposite orders, each by more than any stated margin, and it's otherwise too close to tell if one is within that margin. Signs are counted likewise. A percentage is null where the mean size is within the margin. Agreement between methods doesn't show that they're right.", "quantities": [{"quantity": "the lowest temperature at which the precursor by itself goes on depositing its metal, or a carbide, nitride, oxide or phosphide of it, in K", "methods_and_checks": ["Our own mean-field simulations of thermal ALD on one face of the film, every 25 °C from 50 to 650 °C, with rate constants from plane-wave DFT: rev-vdW-DF2's structures and vibrations, and each functional's single points. Doses are 10 Pa of the precursor for 2 s and 100 Pa of each co-reactant for 10 s. optB88-vdW is close kin to rev-vdW-DF2, and RPBE has no dispersion, which can give a molecule a false barrier to landing. The model has only the film's own surface and buries free carbon only where a quantity says so, so it can miss the decomposition that ends a real window. It assumes that by-products never return, so that an uphill cycle can run, that a dose of Si or B limits itself, and that just one layer of a compound film can react in a cycle, and mixes freely. It also assumes that H and a co-reactant's own species don't crowd the precursor's, though in DFT's layers they do. Many windows rest on that, so a note gives rev-vdW-DF2's value with shared crowding where it differs. Each cycle has its own list of steps, whose choice can change a carbon-bearing precursor's growth hundreds of times, and decide whether there is any. A full layer can jam, since a step's products need their whole size in it, which can give a false lack of growth. Growth can be very sensitive to those sizes: making one residue 7% smaller cut one cycle's a hundredfold, and giving fragments that differ only in H their own sizes, in place of one, moved some onsets by over 200 K, in several functionals alike. Growth counts as the film's where it's near its composition, the precursor doesn't go on depositing with its residues, and no one foreign solid stays favoured, with over one atom a nm² of its foreign elements on the face, through all the doses (in unlimited growth, the precursor's) of the last cycle, or of most of the last ones where they swing. One usually is after some dose, so a real film may be impure. Growth doesn't count as self-limited where a longer dose of the precursor, or of a co-reactant with Al or Zn, was found to raise the deposit steeply, to several layers. All four functionals put every checked deposition from a halide, a carbonyl or RuO4 too far uphill, by about half of its enthalpy's mean size, so a lack of growth, or etching, may be false even where they agree. This model missed our pass mark against published processes (70% of each outcome right, and temperatures within 50 K, better than guessing their median and 75% in order). So did an earlier version, whose cases guided its changes. It ran at its own doses, on flat faces, and is fitted to no case, but wasn't built blind to any. Growth counted, self-limited or not, at any temperature that the paper tried, unless one foreign solid stayed favoured. The figures are rev-vdW-DF2's. Its new cases are too few for a pass. Of 6 processes that grew the metal, it grew it in 3, but all of those are just old cases with one more dose. In 6 that grew an oxide or a nitride, it grew no metal, but nothing else either. For 7 precursors, its temperatures of decomposition were a mean 219 K from the published ones (42% of the absolute temperature; +162 K with its sign), or 120 K (23%; +40 K) if their carbon can become graphite, against 85 K for guessing their median. Many of the published ones are only upper bounds, and one is disputed. On the old cases, which are no test of the changes, it grew the metal in 19 of the 24 that did (RPBE in 4, and rev-vdW-DF2 in 2 if every adsorbate crowds every other), and wrongly in 3 of the 11 that didn't. It was off by 78 K (16%; +58 K) in 18 lowest reported temperatures of growth, against 47 K for guessing, and by 267 K (50%; +255 K) in 8 of decomposition, or 126 K (24%; +37 K) with graphite, against 86 K. Temperatures outside 50 to 650 °C count as those ends, and without graphite 9 of the 15 precursors didn't decompose below 650 °C. Most of the processes that grew the metal burn the ligands of Ru, Rh or Ir, and none confirms the model's growth from a chloride, or of a silicide or an aluminide. The model also missed our pass mark on published processes for Co, Cu, Ni, Pt, W and four nitrides, with no silicide or aluminide among them. They were listed beforehand, but the model was then changed after runs on closely related cycles, and a few weren't calculated. In rev-vdW-DF2 it grew the metal in 13 of 15 that did (7 if every adsorbate crowds every other, and 4 in RPBE), though two of those were only a Cu precursor's own decomposition. The count stayed at 13 until more of nitrogen's steps were added, which made it 14, but that came after these results had been seen, so the gain is no test. It grew the metal in just 2 of 12 more that had been set aside as poorer tests. It grew a conducting nitride in 2 of 10 that did, and only from 450 °C. Of 28 that gave an oxide, another nitride or nothing, it wrongly grew the conductor in 11 (4 with that crowding), and nothing in 14. With O₂ or O₃ as the only co-reactant, all 12 processes of Co, Cu, Ni and W really gave oxides, but it gave the metal in 7. It was off by a mean 122 K (23% of the absolute temperature; +89 K with its sign) in 11 lowest reported temperatures of growth, most of all on the nitrides, against 79 K for guessing their median. In 11 temperatures of decomposition, many only bounds and none on Cu or Ni, it was off by 264 K (51%; +264 K), or 135 K (26%; +84 K) with graphite, against 66 K. Those figures count as 650 °C the 2 that didn't grow below that, and the 7 that didn't decompose (1 with graphite)."], "members": [{"member": "η₂-CuAl(001)", "note": "Any metal from the precursor by itself grows at this compound face's rates, though it would soon cover the face, so such growth may be false. As the precursor lands, a ligand already lets go of much of its hold on the metal, so its binding includes that, and its first barriers aren't those of the whole molecule. Whether a search finds such a form is partly chance, and can make similar precursors' binding differ by over 2 eV. The precursor's carbon has no sink in the model's main runs, so any that stays shuts the face, and limits the growth by assumption. A lack of deposition by the precursor alone, or a window's upper end, is therefore no sign that it's stable. In the other limit, if its carbon can also become graphite with no barrier, which may be too easy, the precursor alone first goes on depositing at 525 °C in rev-vdW-DF2. Only bare C atoms and chains become graphite, so any other fragments can jam the face, and delay that by over 100 K.", "rev-vdW-DF2": 823.0, "r²SCAN+rVV10": 823.0, "optB88-vdW": 848.0, "RPBE": 723.0}, {"member": "θ-CuAl₂(001)", "note": "No temperature can be given in rev-vdW-DF2, r²SCAN+rVV10, optB88-vdW and RPBE. As the precursor lands, a ligand already lets go of much of its hold on the metal, so its binding includes that, and its first barriers aren't those of the whole molecule. Whether a search finds such a form is partly chance, and can make similar precursors' binding differ by over 2 eV. The precursor's carbon has no sink in the model's main runs, so any that stays shuts the face, and limits the growth by assumption. A lack of deposition by the precursor alone, or a window's upper end, is therefore no sign that it's stable. In the other limit, if its carbon can also become graphite with no barrier, which may be too easy, the precursor alone still stops up to 650 °C in rev-vdW-DF2. Other residues, or fragments that don't reach bare C, can still shut the face, so that is no sign of stability either. Near or below the simulated amounts of N*, DFT's layers rebuild the face or react, so their saturation is unsure, and a real face may go on reacting."}, {"member": "θ-CuAl₂(101)", "note": "With shared crowding, 648 K. Any metal from the precursor by itself grows at this compound face's rates, though it would soon cover the face, so such growth may be false. As the precursor lands, a ligand already lets go of much of its hold on the metal, so its binding includes that, and its first barriers aren't those of the whole molecule. Whether a search finds such a form is partly chance, and can make similar precursors' binding differ by over 2 eV. The precursor's carbon has no sink in the model's main runs, so any that stays shuts the face, and limits the growth by assumption. A lack of deposition by the precursor alone, or a window's upper end, is therefore no sign that it's stable. In the other limit, if its carbon can also become graphite with no barrier, which may be too easy, the precursor alone first goes on depositing at 400 °C in rev-vdW-DF2. Only bare C atoms and chains become graphite, so any other fragments can jam the face, and delay that by over 100 K. Near or below the simulated amounts of Cu*, iPr-amd*, C* and N*, DFT's layers rebuild the face or react, so their saturation is unsure, and a real face may go on reacting.", "rev-vdW-DF2": 598.0, "r²SCAN+rVV10": 498.0, "optB88-vdW": 623.0, "RPBE": 523.0}], "agreement": {"margin": 25.0, "all methods but RPBE": {"on_each_member's_sign": {"agree": 2, "disagree": 0}, "on_each_pair's_order": {"agree": 1, "disagree": 0}}, "all methods": {"on_each_member's_sign": {"agree": 2, "disagree": 0}, "on_each_pair's_order": {"agree": 1, "disagree": 0}}, "r²SCAN+rVV10 against rev-vdW-DF2": {"on_each_member's_sign": {"agree": 2, "disagree": 0}, "on_each_pair's_order": {"agree": 1, "disagree": 0}, "mean_difference": -50.0, "mean_absolute_difference_as_percent_of_the_mean_size": 7.0, "mean_absolute_difference_in_changes_between_members_as_percent_of_their_mean_size": 44.4}, "optB88-vdW against rev-vdW-DF2": {"on_each_member's_sign": {"agree": 2, "disagree": 0}, "on_each_pair's_order": {"agree": 1, "disagree": 0}, "mean_difference": 25.0, "mean_absolute_difference_as_percent_of_the_mean_size": 3.5, "mean_absolute_difference_in_changes_between_members_as_percent_of_their_mean_size": 0.0}, "RPBE against rev-vdW-DF2": {"on_each_member's_sign": {"agree": 2, "disagree": 0}, "on_each_pair's_order": {"agree": 1, "disagree": 0}, "mean_difference": -87.5, "mean_absolute_difference_as_percent_of_the_mean_size": 12.3, "mean_absolute_difference_in_changes_between_members_as_percent_of_their_mean_size": 11.1}}}, {"quantity": "the lowest temperature at which one dose of the precursor by itself leaves a C atom a nm² in broken ligands, in K", "methods_and_checks": ["Our own mean-field simulations of thermal ALD on one face of the film, every 25 °C from 50 to 650 °C, with rate constants from plane-wave DFT: rev-vdW-DF2's structures and vibrations, and each functional's single points. Doses are 10 Pa of the precursor for 2 s and 100 Pa of each co-reactant for 10 s. optB88-vdW is close kin to rev-vdW-DF2, and RPBE has no dispersion, which can give a molecule a false barrier to landing. The model has only the film's own surface and buries free carbon only where a quantity says so, so it can miss the decomposition that ends a real window. It assumes that by-products never return, so that an uphill cycle can run, that a dose of Si or B limits itself, and that just one layer of a compound film can react in a cycle, and mixes freely. It also assumes that H and a co-reactant's own species don't crowd the precursor's, though in DFT's layers they do. Many windows rest on that, so a note gives rev-vdW-DF2's value with shared crowding where it differs. Each cycle has its own list of steps, whose choice can change a carbon-bearing precursor's growth hundreds of times, and decide whether there is any. A full layer can jam, since a step's products need their whole size in it, which can give a false lack of growth. Growth can be very sensitive to those sizes: making one residue 7% smaller cut one cycle's a hundredfold, and giving fragments that differ only in H their own sizes, in place of one, moved some onsets by over 200 K, in several functionals alike. Growth counts as the film's where it's near its composition, the precursor doesn't go on depositing with its residues, and no one foreign solid stays favoured, with over one atom a nm² of its foreign elements on the face, through all the doses (in unlimited growth, the precursor's) of the last cycle, or of most of the last ones where they swing. One usually is after some dose, so a real film may be impure. Growth doesn't count as self-limited where a longer dose of the precursor, or of a co-reactant with Al or Zn, was found to raise the deposit steeply, to several layers. All four functionals put every checked deposition from a halide, a carbonyl or RuO4 too far uphill, by about half of its enthalpy's mean size, so a lack of growth, or etching, may be false even where they agree. This model missed our pass mark against published processes (70% of each outcome right, and temperatures within 50 K, better than guessing their median and 75% in order). So did an earlier version, whose cases guided its changes. It ran at its own doses, on flat faces, and is fitted to no case, but wasn't built blind to any. Growth counted, self-limited or not, at any temperature that the paper tried, unless one foreign solid stayed favoured. The figures are rev-vdW-DF2's. Its new cases are too few for a pass. Of 6 processes that grew the metal, it grew it in 3, but all of those are just old cases with one more dose. In 6 that grew an oxide or a nitride, it grew no metal, but nothing else either. For 7 precursors, its temperatures of decomposition were a mean 219 K from the published ones (42% of the absolute temperature; +162 K with its sign), or 120 K (23%; +40 K) if their carbon can become graphite, against 85 K for guessing their median. Many of the published ones are only upper bounds, and one is disputed. On the old cases, which are no test of the changes, it grew the metal in 19 of the 24 that did (RPBE in 4, and rev-vdW-DF2 in 2 if every adsorbate crowds every other), and wrongly in 3 of the 11 that didn't. It was off by 78 K (16%; +58 K) in 18 lowest reported temperatures of growth, against 47 K for guessing, and by 267 K (50%; +255 K) in 8 of decomposition, or 126 K (24%; +37 K) with graphite, against 86 K. Temperatures outside 50 to 650 °C count as those ends, and without graphite 9 of the 15 precursors didn't decompose below 650 °C. Most of the processes that grew the metal burn the ligands of Ru, Rh or Ir, and none confirms the model's growth from a chloride, or of a silicide or an aluminide. The model also missed our pass mark on published processes for Co, Cu, Ni, Pt, W and four nitrides, with no silicide or aluminide among them. They were listed beforehand, but the model was then changed after runs on closely related cycles, and a few weren't calculated. In rev-vdW-DF2 it grew the metal in 13 of 15 that did (7 if every adsorbate crowds every other, and 4 in RPBE), though two of those were only a Cu precursor's own decomposition. The count stayed at 13 until more of nitrogen's steps were added, which made it 14, but that came after these results had been seen, so the gain is no test. It grew the metal in just 2 of 12 more that had been set aside as poorer tests. It grew a conducting nitride in 2 of 10 that did, and only from 450 °C. Of 28 that gave an oxide, another nitride or nothing, it wrongly grew the conductor in 11 (4 with that crowding), and nothing in 14. With O₂ or O₃ as the only co-reactant, all 12 processes of Co, Cu, Ni and W really gave oxides, but it gave the metal in 7. It was off by a mean 122 K (23% of the absolute temperature; +89 K with its sign) in 11 lowest reported temperatures of growth, most of all on the nitrides, against 79 K for guessing their median. In 11 temperatures of decomposition, many only bounds and none on Cu or Ni, it was off by 264 K (51%; +264 K), or 135 K (26%; +84 K) with graphite, against 66 K. Those figures count as 650 °C the 2 that didn't grow below that, and the 7 that didn't decompose (1 with graphite)."], "members": [{"member": "η₂-CuAl(001)", "note": "Any metal from the precursor by itself grows at this compound face's rates, though it would soon cover the face, so such growth may be false. As the precursor lands, a ligand already lets go of much of its hold on the metal, so its binding includes that, and its first barriers aren't those of the whole molecule. Whether a search finds such a form is partly chance, and can make similar precursors' binding differ by over 2 eV. The precursor's carbon has no sink in the model's main runs, so any that stays shuts the face, and limits the growth by assumption. A lack of deposition by the precursor alone, or a window's upper end, is therefore no sign that it's stable. In the other limit, if its carbon can also become graphite with no barrier, which may be too easy, the precursor alone first goes on depositing at 525 °C in rev-vdW-DF2. Only bare C atoms and chains become graphite, so any other fragments can jam the face, and delay that by over 100 K.", "rev-vdW-DF2": 373.0, "r²SCAN+rVV10": 373.0, "optB88-vdW": 348.0, "RPBE": 498.0}, {"member": "θ-CuAl₂(001)", "note": "Perhaps lower in rev-vdW-DF2, r²SCAN+rVV10, optB88-vdW and RPBE. As the precursor lands, a ligand already lets go of much of its hold on the metal, so its binding includes that, and its first barriers aren't those of the whole molecule. Whether a search finds such a form is partly chance, and can make similar precursors' binding differ by over 2 eV. The precursor's carbon has no sink in the model's main runs, so any that stays shuts the face, and limits the growth by assumption. A lack of deposition by the precursor alone, or a window's upper end, is therefore no sign that it's stable. In the other limit, if its carbon can also become graphite with no barrier, which may be too easy, the precursor alone still stops up to 650 °C in rev-vdW-DF2. Other residues, or fragments that don't reach bare C, can still shut the face, so that is no sign of stability either. Near or below the simulated amounts of N*, DFT's layers rebuild the face or react, so their saturation is unsure, and a real face may go on reacting.", "rev-vdW-DF2": 323.0, "r²SCAN+rVV10": 323.0, "optB88-vdW": 323.0, "RPBE": 323.0}, {"member": "θ-CuAl₂(101)", "note": "With shared crowding, 498 K. Any metal from the precursor by itself grows at this compound face's rates, though it would soon cover the face, so such growth may be false. As the precursor lands, a ligand already lets go of much of its hold on the metal, so its binding includes that, and its first barriers aren't those of the whole molecule. Whether a search finds such a form is partly chance, and can make similar precursors' binding differ by over 2 eV. The precursor's carbon has no sink in the model's main runs, so any that stays shuts the face, and limits the growth by assumption. A lack of deposition by the precursor alone, or a window's upper end, is therefore no sign that it's stable. In the other limit, if its carbon can also become graphite with no barrier, which may be too easy, the precursor alone first goes on depositing at 400 °C in rev-vdW-DF2. Only bare C atoms and chains become graphite, so any other fragments can jam the face, and delay that by over 100 K. Near or below the simulated amounts of Cu*, iPr-amd*, C* and N*, DFT's layers rebuild the face or react, so their saturation is unsure, and a real face may go on reacting.", "rev-vdW-DF2": 398.0, "r²SCAN+rVV10": 423.0, "optB88-vdW": 398.0, "RPBE": 448.0}], "agreement": {"margin": 25.0, "all methods but RPBE": {"on_each_member's_sign": {"agree": 3, "disagree": 0}, "on_each_pair's_order": {"agree": 1, "disagree": 0, "too_close_to_tell": 2}}, "all methods": {"on_each_member's_sign": {"agree": 3, "disagree": 0}, "on_each_pair's_order": {"agree": 1, "disagree": 1, "too_close_to_tell": 1}}, "r²SCAN+rVV10 against rev-vdW-DF2": {"on_each_member's_sign": {"agree": 3, "disagree": 0}, "on_each_pair's_order": {"agree": 2, "disagree": 0, "too_close_to_tell": 1}, "mean_difference": 8.33, "mean_absolute_difference_as_percent_of_the_mean_size": 2.3, "mean_absolute_difference_in_changes_between_members_as_percent_of_their_mean_size": 33.3}, "optB88-vdW against rev-vdW-DF2": {"on_each_member's_sign": {"agree": 3, "disagree": 0}, "on_each_pair's_order": {"agree": 1, "disagree": 0, "too_close_to_tell": 2}, "mean_difference": -8.33, "mean_absolute_difference_as_percent_of_the_mean_size": 2.3, "mean_absolute_difference_in_changes_between_members_as_percent_of_their_mean_size": 33.3}, "RPBE against rev-vdW-DF2": {"on_each_member's_sign": {"agree": 3, "disagree": 0}, "on_each_pair's_order": {"agree": 2, "disagree": 0, "too_close_to_tell": 1}, "mean_difference": 58.3, "mean_absolute_difference_as_percent_of_the_mean_size": 16.0, "mean_absolute_difference_in_changes_between_members_as_percent_of_their_mean_size": 166.7}}}, {"quantity": "the lowest temperature at which the precursor by itself goes on depositing if its carbon can also become graphite with no barrier, in K", "methods_and_checks": ["Our own mean-field simulations of thermal ALD on one face of the film, every 25 °C from 50 to 650 °C, with rate constants from plane-wave DFT: rev-vdW-DF2's structures and vibrations, and each functional's single points. Doses are 10 Pa of the precursor for 2 s and 100 Pa of each co-reactant for 10 s. optB88-vdW is close kin to rev-vdW-DF2, and RPBE has no dispersion, which can give a molecule a false barrier to landing. The model has only the film's own surface and buries free carbon only where a quantity says so, so it can miss the decomposition that ends a real window. It assumes that by-products never return, so that an uphill cycle can run, that a dose of Si or B limits itself, and that just one layer of a compound film can react in a cycle, and mixes freely. It also assumes that H and a co-reactant's own species don't crowd the precursor's, though in DFT's layers they do. Many windows rest on that, so a note gives rev-vdW-DF2's value with shared crowding where it differs. Each cycle has its own list of steps, whose choice can change a carbon-bearing precursor's growth hundreds of times, and decide whether there is any. A full layer can jam, since a step's products need their whole size in it, which can give a false lack of growth. Growth can be very sensitive to those sizes: making one residue 7% smaller cut one cycle's a hundredfold, and giving fragments that differ only in H their own sizes, in place of one, moved some onsets by over 200 K, in several functionals alike. Growth counts as the film's where it's near its composition, the precursor doesn't go on depositing with its residues, and no one foreign solid stays favoured, with over one atom a nm² of its foreign elements on the face, through all the doses (in unlimited growth, the precursor's) of the last cycle, or of most of the last ones where they swing. One usually is after some dose, so a real film may be impure. Growth doesn't count as self-limited where a longer dose of the precursor, or of a co-reactant with Al or Zn, was found to raise the deposit steeply, to several layers. All four functionals put every checked deposition from a halide, a carbonyl or RuO4 too far uphill, by about half of its enthalpy's mean size, so a lack of growth, or etching, may be false even where they agree. This model missed our pass mark against published processes (70% of each outcome right, and temperatures within 50 K, better than guessing their median and 75% in order). So did an earlier version, whose cases guided its changes. It ran at its own doses, on flat faces, and is fitted to no case, but wasn't built blind to any. Growth counted, self-limited or not, at any temperature that the paper tried, unless one foreign solid stayed favoured. The figures are rev-vdW-DF2's. Its new cases are too few for a pass. Of 6 processes that grew the metal, it grew it in 3, but all of those are just old cases with one more dose. In 6 that grew an oxide or a nitride, it grew no metal, but nothing else either. For 7 precursors, its temperatures of decomposition were a mean 219 K from the published ones (42% of the absolute temperature; +162 K with its sign), or 120 K (23%; +40 K) if their carbon can become graphite, against 85 K for guessing their median. Many of the published ones are only upper bounds, and one is disputed. On the old cases, which are no test of the changes, it grew the metal in 19 of the 24 that did (RPBE in 4, and rev-vdW-DF2 in 2 if every adsorbate crowds every other), and wrongly in 3 of the 11 that didn't. It was off by 78 K (16%; +58 K) in 18 lowest reported temperatures of growth, against 47 K for guessing, and by 267 K (50%; +255 K) in 8 of decomposition, or 126 K (24%; +37 K) with graphite, against 86 K. Temperatures outside 50 to 650 °C count as those ends, and without graphite 9 of the 15 precursors didn't decompose below 650 °C. Most of the processes that grew the metal burn the ligands of Ru, Rh or Ir, and none confirms the model's growth from a chloride, or of a silicide or an aluminide. The model also missed our pass mark on published processes for Co, Cu, Ni, Pt, W and four nitrides, with no silicide or aluminide among them. They were listed beforehand, but the model was then changed after runs on closely related cycles, and a few weren't calculated. In rev-vdW-DF2 it grew the metal in 13 of 15 that did (7 if every adsorbate crowds every other, and 4 in RPBE), though two of those were only a Cu precursor's own decomposition. The count stayed at 13 until more of nitrogen's steps were added, which made it 14, but that came after these results had been seen, so the gain is no test. It grew the metal in just 2 of 12 more that had been set aside as poorer tests. It grew a conducting nitride in 2 of 10 that did, and only from 450 °C. Of 28 that gave an oxide, another nitride or nothing, it wrongly grew the conductor in 11 (4 with that crowding), and nothing in 14. With O₂ or O₃ as the only co-reactant, all 12 processes of Co, Cu, Ni and W really gave oxides, but it gave the metal in 7. It was off by a mean 122 K (23% of the absolute temperature; +89 K with its sign) in 11 lowest reported temperatures of growth, most of all on the nitrides, against 79 K for guessing their median. In 11 temperatures of decomposition, many only bounds and none on Cu or Ni, it was off by 264 K (51%; +264 K), or 135 K (26%; +84 K) with graphite, against 66 K. Those figures count as 650 °C the 2 that didn't grow below that, and the 7 that didn't decompose (1 with graphite)."], "members": [{"member": "η₂-CuAl(001)", "note": "With shared crowding, 823 K. Any metal from the precursor by itself grows at this compound face's rates, though it would soon cover the face, so such growth may be false. As the precursor lands, a ligand already lets go of much of its hold on the metal, so its binding includes that, and its first barriers aren't those of the whole molecule. Whether a search finds such a form is partly chance, and can make similar precursors' binding differ by over 2 eV. The precursor's carbon has no sink in the model's main runs, so any that stays shuts the face, and limits the growth by assumption. A lack of deposition by the precursor alone, or a window's upper end, is therefore no sign that it's stable. In the other limit, if its carbon can also become graphite with no barrier, which may be too easy, the precursor alone first goes on depositing at 525 °C in rev-vdW-DF2. Only bare C atoms and chains become graphite, so any other fragments can jam the face, and delay that by over 100 K.", "rev-vdW-DF2": 798.0, "r²SCAN+rVV10": 823.0, "optB88-vdW": 773.0, "RPBE": 723.0}, {"member": "θ-CuAl₂(001)", "note": "No temperature can be given in rev-vdW-DF2, r²SCAN+rVV10, optB88-vdW and RPBE. As the precursor lands, a ligand already lets go of much of its hold on the metal, so its binding includes that, and its first barriers aren't those of the whole molecule. Whether a search finds such a form is partly chance, and can make similar precursors' binding differ by over 2 eV. The precursor's carbon has no sink in the model's main runs, so any that stays shuts the face, and limits the growth by assumption. A lack of deposition by the precursor alone, or a window's upper end, is therefore no sign that it's stable. In the other limit, if its carbon can also become graphite with no barrier, which may be too easy, the precursor alone still stops up to 650 °C in rev-vdW-DF2. Other residues, or fragments that don't reach bare C, can still shut the face, so that is no sign of stability either. Near or below the simulated amounts of N*, DFT's layers rebuild the face or react, so their saturation is unsure, and a real face may go on reacting."}, {"member": "θ-CuAl₂(101)", "note": "With shared crowding, 698 K. Any metal from the precursor by itself grows at this compound face's rates, though it would soon cover the face, so such growth may be false. As the precursor lands, a ligand already lets go of much of its hold on the metal, so its binding includes that, and its first barriers aren't those of the whole molecule. Whether a search finds such a form is partly chance, and can make similar precursors' binding differ by over 2 eV. The precursor's carbon has no sink in the model's main runs, so any that stays shuts the face, and limits the growth by assumption. A lack of deposition by the precursor alone, or a window's upper end, is therefore no sign that it's stable. In the other limit, if its carbon can also become graphite with no barrier, which may be too easy, the precursor alone first goes on depositing at 400 °C in rev-vdW-DF2. Only bare C atoms and chains become graphite, so any other fragments can jam the face, and delay that by over 100 K. Near or below the simulated amounts of Cu*, iPr-amd*, C* and N*, DFT's layers rebuild the face or react, so their saturation is unsure, and a real face may go on reacting.", "rev-vdW-DF2": 673.0, "r²SCAN+rVV10": 498.0, "optB88-vdW": 723.0, "RPBE": 523.0}], "agreement": {"margin": 25.0, "all methods but RPBE": {"on_each_member's_sign": {"agree": 2, "disagree": 0}, "on_each_pair's_order": {"agree": 1, "disagree": 0}}, "all methods": {"on_each_member's_sign": {"agree": 2, "disagree": 0}, "on_each_pair's_order": {"agree": 1, "disagree": 0}}, "r²SCAN+rVV10 against rev-vdW-DF2": {"on_each_member's_sign": {"agree": 2, "disagree": 0}, "on_each_pair's_order": {"agree": 1, "disagree": 0}, "mean_difference": -75.0, "mean_absolute_difference_as_percent_of_the_mean_size": 13.6, "mean_absolute_difference_in_changes_between_members_as_percent_of_their_mean_size": 160.0}, "optB88-vdW against rev-vdW-DF2": {"on_each_member's_sign": {"agree": 2, "disagree": 0}, "on_each_pair's_order": {"agree": 1, "disagree": 0}, "mean_difference": 12.5, "mean_absolute_difference_as_percent_of_the_mean_size": 5.1, "mean_absolute_difference_in_changes_between_members_as_percent_of_their_mean_size": 60.0}, "RPBE against rev-vdW-DF2": {"on_each_member's_sign": {"agree": 2, "disagree": 0}, "on_each_pair's_order": {"agree": 1, "disagree": 0}, "mean_difference": -112.0, "mean_absolute_difference_as_percent_of_the_mean_size": 15.3, "mean_absolute_difference_in_changes_between_members_as_percent_of_their_mean_size": 60.0}}}, {"quantity": "the width of the film's window of self-limited growth up to 400 °C, in K (25 for each temperature in it)", "methods_and_checks": ["Our own mean-field simulations of thermal ALD on one face of the film, every 25 °C from 50 to 650 °C, with rate constants from plane-wave DFT: rev-vdW-DF2's structures and vibrations, and each functional's single points. Doses are 10 Pa of the precursor for 2 s and 100 Pa of each co-reactant for 10 s. optB88-vdW is close kin to rev-vdW-DF2, and RPBE has no dispersion, which can give a molecule a false barrier to landing. The model has only the film's own surface and buries free carbon only where a quantity says so, so it can miss the decomposition that ends a real window. It assumes that by-products never return, so that an uphill cycle can run, that a dose of Si or B limits itself, and that just one layer of a compound film can react in a cycle, and mixes freely. It also assumes that H and a co-reactant's own species don't crowd the precursor's, though in DFT's layers they do. Many windows rest on that, so a note gives rev-vdW-DF2's value with shared crowding where it differs. Each cycle has its own list of steps, whose choice can change a carbon-bearing precursor's growth hundreds of times, and decide whether there is any. A full layer can jam, since a step's products need their whole size in it, which can give a false lack of growth. Growth can be very sensitive to those sizes: making one residue 7% smaller cut one cycle's a hundredfold, and giving fragments that differ only in H their own sizes, in place of one, moved some onsets by over 200 K, in several functionals alike. Growth counts as the film's where it's near its composition, the precursor doesn't go on depositing with its residues, and no one foreign solid stays favoured, with over one atom a nm² of its foreign elements on the face, through all the doses (in unlimited growth, the precursor's) of the last cycle, or of most of the last ones where they swing. One usually is after some dose, so a real film may be impure. Growth doesn't count as self-limited where a longer dose of the precursor, or of a co-reactant with Al or Zn, was found to raise the deposit steeply, to several layers. All four functionals put every checked deposition from a halide, a carbonyl or RuO4 too far uphill, by about half of its enthalpy's mean size, so a lack of growth, or etching, may be false even where they agree. This model missed our pass mark against published processes (70% of each outcome right, and temperatures within 50 K, better than guessing their median and 75% in order). So did an earlier version, whose cases guided its changes. It ran at its own doses, on flat faces, and is fitted to no case, but wasn't built blind to any. Growth counted, self-limited or not, at any temperature that the paper tried, unless one foreign solid stayed favoured. The figures are rev-vdW-DF2's. Its new cases are too few for a pass. Of 6 processes that grew the metal, it grew it in 3, but all of those are just old cases with one more dose. In 6 that grew an oxide or a nitride, it grew no metal, but nothing else either. For 7 precursors, its temperatures of decomposition were a mean 219 K from the published ones (42% of the absolute temperature; +162 K with its sign), or 120 K (23%; +40 K) if their carbon can become graphite, against 85 K for guessing their median. Many of the published ones are only upper bounds, and one is disputed. On the old cases, which are no test of the changes, it grew the metal in 19 of the 24 that did (RPBE in 4, and rev-vdW-DF2 in 2 if every adsorbate crowds every other), and wrongly in 3 of the 11 that didn't. It was off by 78 K (16%; +58 K) in 18 lowest reported temperatures of growth, against 47 K for guessing, and by 267 K (50%; +255 K) in 8 of decomposition, or 126 K (24%; +37 K) with graphite, against 86 K. Temperatures outside 50 to 650 °C count as those ends, and without graphite 9 of the 15 precursors didn't decompose below 650 °C. Most of the processes that grew the metal burn the ligands of Ru, Rh or Ir, and none confirms the model's growth from a chloride, or of a silicide or an aluminide. The model also missed our pass mark on published processes for Co, Cu, Ni, Pt, W and four nitrides, with no silicide or aluminide among them. They were listed beforehand, but the model was then changed after runs on closely related cycles, and a few weren't calculated. In rev-vdW-DF2 it grew the metal in 13 of 15 that did (7 if every adsorbate crowds every other, and 4 in RPBE), though two of those were only a Cu precursor's own decomposition. The count stayed at 13 until more of nitrogen's steps were added, which made it 14, but that came after these results had been seen, so the gain is no test. It grew the metal in just 2 of 12 more that had been set aside as poorer tests. It grew a conducting nitride in 2 of 10 that did, and only from 450 °C. Of 28 that gave an oxide, another nitride or nothing, it wrongly grew the conductor in 11 (4 with that crowding), and nothing in 14. With O₂ or O₃ as the only co-reactant, all 12 processes of Co, Cu, Ni and W really gave oxides, but it gave the metal in 7. It was off by a mean 122 K (23% of the absolute temperature; +89 K with its sign) in 11 lowest reported temperatures of growth, most of all on the nitrides, against 79 K for guessing their median. In 11 temperatures of decomposition, many only bounds and none on Cu or Ni, it was off by 264 K (51%; +264 K), or 135 K (26%; +84 K) with graphite, against 66 K. Those figures count as 650 °C the 2 that didn't grow below that, and the 7 that didn't decompose (1 with graphite)."], "members": [{"member": "η₂-CuAl(001)", "note": "Any metal from the precursor by itself grows at this compound face's rates, though it would soon cover the face, so such growth may be false. As the precursor lands, a ligand already lets go of much of its hold on the metal, so its binding includes that, and its first barriers aren't those of the whole molecule. Whether a search finds such a form is partly chance, and can make similar precursors' binding differ by over 2 eV. The precursor's carbon has no sink in the model's main runs, so any that stays shuts the face, and limits the growth by assumption. A lack of deposition by the precursor alone, or a window's upper end, is therefore no sign that it's stable. In the other limit, if its carbon can also become graphite with no barrier, which may be too easy, the precursor alone first goes on depositing at 525 °C in rev-vdW-DF2. Only bare C atoms and chains become graphite, so any other fragments can jam the face, and delay that by over 100 K. Growth counts as self-limited at 525 to 650 °C in RPBE, though it's unlimited at a lower temperature. Only thresholds tell the two apart, so it may still rise in step with the dose. At 350 °C in optB88-vdW the cycles don't settle, but swing, and their mean is given. Such swings need the model's uniform layer, and may not be real.", "rev-vdW-DF2": 0.0, "r²SCAN+rVV10": 0.0, "optB88-vdW": 0.0, "RPBE": 0.0}, {"member": "θ-CuAl₂(001)", "note": "As the precursor lands, a ligand already lets go of much of its hold on the metal, so its binding includes that, and its first barriers aren't those of the whole molecule. Whether a search finds such a form is partly chance, and can make similar precursors' binding differ by over 2 eV. The precursor's carbon has no sink in the model's main runs, so any that stays shuts the face, and limits the growth by assumption. A lack of deposition by the precursor alone, or a window's upper end, is therefore no sign that it's stable. In the other limit, if its carbon can also become graphite with no barrier, which may be too easy, the precursor alone still stops up to 650 °C in rev-vdW-DF2. Other residues, or fragments that don't reach bare C, can still shut the face, so that is no sign of stability either. At 225 to 250 °C in rev-vdW-DF2; 200 to 250 °C in optB88-vdW the cycles don't settle, but swing, and their mean is given. Such swings need the model's uniform layer, and may not be real. Near or below the simulated amounts of N*, DFT's layers rebuild the face or react, so their saturation is unsure, and a real face may go on reacting.", "rev-vdW-DF2": 0.0, "r²SCAN+rVV10": 0.0, "optB88-vdW": 0.0, "RPBE": 0.0}, {"member": "θ-CuAl₂(101)", "note": "Any metal from the precursor by itself grows at this compound face's rates, though it would soon cover the face, so such growth may be false. As the precursor lands, a ligand already lets go of much of its hold on the metal, so its binding includes that, and its first barriers aren't those of the whole molecule. Whether a search finds such a form is partly chance, and can make similar precursors' binding differ by over 2 eV. The precursor's carbon has no sink in the model's main runs, so any that stays shuts the face, and limits the growth by assumption. A lack of deposition by the precursor alone, or a window's upper end, is therefore no sign that it's stable. In the other limit, if its carbon can also become graphite with no barrier, which may be too easy, the precursor alone first goes on depositing at 400 °C in rev-vdW-DF2. Only bare C atoms and chains become graphite, so any other fragments can jam the face, and delay that by over 100 K. At 225, 275 and 325 to 350 °C in r²SCAN+rVV10; 350 °C in optB88-vdW the cycles don't settle, but swing, and their mean is given. Such swings need the model's uniform layer, and may not be real. In rev-vdW-DF2 at 100, 150 and 225 to 400 °C a dose converts or removes nearly all of the main solid in the one layer within reach, so with a deeper reach it might go on. Near or below the simulated amounts of Cu*, iPr-amd*, C* and N*, DFT's layers rebuild the face or react, so their saturation is unsure, and a real face may go on reacting.", "rev-vdW-DF2": 0.0, "r²SCAN+rVV10": 0.0, "optB88-vdW": 0.0, "RPBE": 0.0}], "agreement": {"margin": 25.0, "all methods but RPBE": {"on_each_member's_sign": {"agree": 0, "disagree": 0, "too_close_to_tell": 3}, "on_each_pair's_order": {"agree": 0, "disagree": 0, "too_close_to_tell": 3}}, "all methods": {"on_each_member's_sign": {"agree": 0, "disagree": 0, "too_close_to_tell": 3}, "on_each_pair's_order": {"agree": 0, "disagree": 0, "too_close_to_tell": 3}}, "r²SCAN+rVV10 against rev-vdW-DF2": {"on_each_member's_sign": {"agree": 0, "disagree": 0, "too_close_to_tell": 3}, "on_each_pair's_order": {"agree": 0, "disagree": 0, "too_close_to_tell": 3}, "mean_difference": 0.0, "mean_absolute_difference_as_percent_of_the_mean_size": null, "mean_absolute_difference_in_changes_between_members_as_percent_of_their_mean_size": null}, "optB88-vdW against rev-vdW-DF2": {"on_each_member's_sign": {"agree": 0, "disagree": 0, "too_close_to_tell": 3}, "on_each_pair's_order": {"agree": 0, "disagree": 0, "too_close_to_tell": 3}, "mean_difference": 0.0, "mean_absolute_difference_as_percent_of_the_mean_size": null, "mean_absolute_difference_in_changes_between_members_as_percent_of_their_mean_size": null}, "RPBE against rev-vdW-DF2": {"on_each_member's_sign": {"agree": 0, "disagree": 0, "too_close_to_tell": 3}, "on_each_pair's_order": {"agree": 0, "disagree": 0, "too_close_to_tell": 3}, "mean_difference": 0.0, "mean_absolute_difference_as_percent_of_the_mean_size": null, "mean_absolute_difference_in_changes_between_members_as_percent_of_their_mean_size": null}}}]}